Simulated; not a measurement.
{"formula": "La2AgS4", "space_group": "P2_1/c", "property": "elastic stiffness", "method": {"name": "r²SCAN, from the stresses under strains of about 1% with the atoms relaxed, at 0 K", "program": "dft", "known_error": "In our tests of r²SCAN on semiconductors and insulators without moments, the bulk modulus was typically 6% from the measured one (167 crystals), and the shear modulus 4%, mostly too high (57)."}, "notes": ["The constants are the independent ones, in Voigt's notation, with x along a and y in the plane of a and b.", "The first three moduli are a polycrystal's, as Hill's means of Reuss's and Voigt's bounds, and they give the sound speeds and the Debye temperature. The hydrostatic bulk modulus is a single crystal's, in the limit of zero pressure. The minimum conductivity is Cahill's estimate of what vibrations alone would carry in the same solid fully disordered, at high temperature, and isn't the crystal's.", "An elastically stable crystal can still have unstable vibrations.", "The remaining notes are on the crystal's structure and ground state.", "r²SCAN puts Cu's and Ag's filled d levels too high, so such a compound's gap is typically 0.6 to 1.1 eV too narrow, and can close."], "structure": {"cell": {"a": 8.05, "b": 7.553, "c": 10.99, "beta": 103.01}, "sites": [["Ag", "4e", 0.168, 0.1073, 0.4775], ["La", "4e", 0.0597, 0.637, 0.3394], ["La", "4e", 0.4483, 0.6976, 0.1506], ["S", "4e", 0.075, 0.6988, 0.6001], ["S", "4e", 0.2438, 0.1131, 0.7128], ["S", "4e", 0.3332, 0.6021, 0.8823], ["S", "4e", 0.3935, 0.0427, 0.0314]], "relaxed_in": "r²SCAN", "starting_structure": "a guess, made by putting other elements into another crystal's structure, and relaxing or resizing it with learned potentials"}, "values": {"bulk_modulus_GPa": 66.6, "shear_modulus_GPa": 25.9, "young_modulus_GPa": 68.8, "poisson_ratio": 0.33, "elastically_stable": true, "elastic_constants_GPa": {"C11": 96.3, "C12": 54.9, "C13": 50.2, "C22": 111, "C23": 40.7, "C33": 101, "C44": 22.3, "C55": 29.4, "C66": 29.2, "C15": -6.2, "C25": 5.3, "C35": 2.9, "C46": -7.1}, "density_g_per_cm3": 5.24, "hydrostatic_bulk_modulus_GPa": 66.5, "bulk_modulus_bounds_GPa": [66.5, 66.7], "shear_modulus_bounds_GPa": [24.8, 27.0], "universal_anisotropy_index": 0.46, "bulk_over_shear_modulus": 2.57, "young_moduli_along_x_y_z_GPa": [55.8, 75.7, 72.3], "linear_compressibilities_along_x_y_z_per_TPa": [4.79, 4.57, 5.68], "longitudinal_sound_speed_km_per_s": 4.39, "transverse_sound_speed_km_per_s": 2.22, "mean_sound_speed_km_per_s": 2.49, "debye_temperature_K": 260, "minimum_lattice_thermal_conductivity_W_per_m_K": 0.6}, "ground_state": {"method": "r²SCAN", "program": "dft", "energy_above_hull_meV_per_atom": 28, "magnetic_order": "none"}, "run_times": {"this_property": ["r²SCAN relaxation in a fixed cell for the elastic constants, 9 runs (28 atoms, 36 k-points): from 28 s (4 steps) to 68 s (6 steps) on 16 vCPUs, summing to 7.8 min."]}}